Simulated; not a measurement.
{"formula": "FrNa2NbO4", "space_group": "I-42m", "property": "orbital make-up of the electronic states", "method": {"name": "r²SCAN, with Löwdin's projections of the states", "program": "our DFT code", "known_error": "In our tests on 61 crystals, our DFT code and VASP agreed within 0.05 eV on a centre and 1 point on a share nine times in ten, but another choice of orbitals often changes a share by 10 to 60% of itself, and typically moves a centre by 0.1 eV, or by 0.3 for an early metal's d and 0.7 for a metal's p."}, "notes": ["Our DFT code projects the states on free atoms' orbitals, made orthogonal by Löwdin's method, and our own script averages over energy, so counts and shares are approximate.", "A shell's centre is the mean energy of the middle 80% of its filled states, over all its element's atoms, and its marks are the means around their 10% and 90% points. Its count includes its share of the bonds, so a formally empty shell has one too.", "What a shell has below the lowest energy that is counted, as in the 2s bands of N, O and F, is left out, so its count can be short.", "Energies are from the valence-band top, and states are counted down to −12 eV. A shell may have gaps between its marks, so its centre is a mean and needn't be a level. Weight in a distant band can pull a mark far out, and the centre too.", "The shares of the highest filled and the lowest empty state are means over any states that are degenerate with them. Those within 0.3 eV can differ, since a flatter band nearby can outweigh that state.", "The values leave out spin–orbit coupling.", "The remaining notes are on the crystal's structure and ground state.", "Nearly all the compounds of Fr from which the hull is built are copies of like elements' compounds, so a missing competing phase is likelier than usual.", "In a wide-gap oxide of Ti, V, Nb, Ta, Mo or W, the gap in r²SCAN is typically 0 to 15% below the measured edge of absorption, by our tests.", "With spin–orbit coupling a gap in r²SCAN is usually too narrow, so it needn't be nearer the real one than the gap without."], "caution": "Some of these results are doubtful; see the notes after them.", "structure": {"cell": {"a": 6.049, "c": 8.089}, "sites": [["Fr", "2a", 0, 0, 0], ["Na", "4d", 0, 0.5, 0.25], ["Nb", "2b", 0, 0, 0.5], ["O", "8i", 0.1747, 0.1747, 0.3636]], "relaxed_in": "r²SCAN", "starting_structure": "a guess, made by putting other elements into another crystal's structure, with its cell estimated from like compounds, by learned potentials and a fit to DFT's volumes"}, "values": {"filled_shells": {"Nb 4d": {"electrons_per_atom": 2.8, "centre_eV": -2.39, "lower_mark_eV": -3.0, "upper_mark_eV": -2.0}, "O 2p": {"electrons_per_atom": 5.0, "centre_eV": -1.29, "lower_mark_eV": -2.6, "upper_mark_eV": -0.3}}, "shares_within_0.3_eV_of_the_valence_band_top_percent": {"O 2p": 92, "the rest": 8}, "shares_within_0.3_eV_of_the_conduction_band_bottom_percent": {"Nb 4d": 3, "O 2p": 2, "the rest": 95}, "shares_of_the_highest_filled_state_percent": {"O 2p": 91, "the rest": 9}, "shares_of_the_lowest_empty_state_percent": {"O 2p": 2, "Nb 4d": 1, "the rest": 97}}, "ground_state": {"method": "r²SCAN", "program": "our DFT code", "energy_above_hull_meV_per_atom": 58, "magnetic_order": "none"}, "notes_on_the_results": {"notes": ["The rest of the states lies in shells that aren't named, such as most elements' outer s, or in no orbital, as between the atoms. At the conduction-band bottom it is so large that the named shells are a poor description. Most metals' empty p shells aren't projected on, so their neighbours' counts and shares take in part of that weight."]}, "run_times": {"this_property": ["Our DFT code, r²SCAN single point with density of states (8 atoms, 6×6×6 k-mesh, 13×13×13 k-mesh for the density of states): 11 s on 16 vCPUs (AMD EPYC)."]}}